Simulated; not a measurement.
{"formula": "K2B2S5", "space_group": "Pnma", "property": "band gap", "method": {"name": "HSE06, without phonons or spin–orbit coupling, but for the values that name the coupling", "program": "dft", "known_error": "In our tests on 150 semiconductors to which it gave 1 to 4 eV, HSE06 missed the measured gap by 0.3 eV on average, and was up to about 1 eV too narrow in ionic ones."}, "notes": ["Coordinates of k are in the reciprocal axes of the conventional cell."], "values": {"band_gap_eV": 3.89, "gap_type": "direct", "valence_top_at": "zone-boundary point k = (0, 0, 0.5)", "conduction_bottom_at": "zone-boundary point k = (0, 0, 0.5)", "least_direct_gap_eV": 3.89, "band_gap_with_spin_orbit_eV": 3.89}, "structure": {"cell": {"a": 12.921, "b": 8.085, "c": 8.423}, "sites": [["K", "8d", 0.1701, 0.0073, 0.0559], ["B", "4c", 0.0001, 0.25, 0.3092], ["B", "4c", 0.1035, 0.25, 0.6131], ["S", "4c", 0.1301, 0.25, 0.3983], ["S", "4c", 0.2011, 0.25, 0.759], ["S", "4c", 0.3927, 0.25, 0.0506], ["S", "4c", 0.4675, 0.25, 0.8301], ["S", "4c", 0.4777, 0.25, 0.3965]], "relaxed_in": "r²SCAN+rVV10", "starting_structure": "a guess, made by putting other elements into another crystal's structure, and relaxing or resizing it with learned potentials"}, "ground_state": {"method": "r²SCAN+rVV10", "program": "dft", "energy_above_hull_meV_per_atom": 9, "band_gap_eV": 3.03, "magnetic_order": "none"}, "notes_on_the_results": {"notes": ["Spin–orbit coupling doesn't change the gap in r²SCAN on this structure, and so is taken not to change HSE06's.", "The remaining notes are on the crystal's structure and ground state.", "An estimate puts this formula's other structure higher. It rests on a stored DFT result in the DFT code's r²SCAN, shifted by a fit to the scale of the DFT code's r²SCAN+rVV10. Only the shift depends on a structure that a learned potential relaxed."]}, "run_times": {"this_property": ["HSE06 single point with band energies (36 atoms, 8 k-points, bands at 7 k-points): 35 s on 32 vCPUs (Intel Xeon).", "r²SCAN single point (36 atoms, 18 k-points): 44 s on 4 vCPUs (Intel Xeon).", "r²SCAN single point (36 atoms, 48 k-points): 15 s on 16 vCPUs (Intel Xeon).", "r²SCAN single point with band energies, 6 runs (36 atoms, 18 k-points): from 11 s (bands at 17 k-points) to 40 s (bands at 46 k-points) on 16 vCPUs (Intel Xeon), summing to 2.0 min.", "r²SCAN+SOC single point with band energies (36 atoms, 18 k-points, with a search for the band edges over many further k-points): 39 s on 16 vCPUs (Intel Xeon).", "Together these used 68 vCPU-minutes.", "Of these, the runs added for a study of the band edges with spin–orbit coupling (methods run: r²SCAN, r²SCAN+SOC) used 50 vCPU-minutes.", "A calculation may also rest on runs that weren't added for it."]}}